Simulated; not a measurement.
{"series": "Interstitials diffusing along the Σ3 (111)[1-10] symmetric tilt boundary of NiAl (CsCl type)", "what_changes": "the moving element", "about": "These values are gathered from the members' own records, and the series may have further members that aren't given here. A pair of members is compared in the methods that have both. The methods disagree on it if two put it in opposite orders, each by more than any stated margin, and it's otherwise too close to tell if one is within that margin. Signs are counted likewise. A percentage is null where the mean size is within the margin. Agreement between methods doesn't show that they're right.", "quantities": [{"quantity": "migration barrier in the easiest direction, in eV", "methods_and_checks": ["r²SCAN forms and saddles in the DFT code, from a learned potential's search, with the other methods as single points on those structures, scaled to their own lattices. They're at 0 K, with one defect in a small periodic cell. Each migration barrier counts from the lowest state in its own cell, so a boundary that binds the mover can have a higher one than the crystal and still carry more. A migration barrier leaves out the cost of forming the defect. Antisites weren't sought beside a guest, while one of the host's own defects stands for any small group that was found with that atom less or more. Too few measurements could be compared to pass or fail our migration barriers in conducting compounds. The mean error of r²SCAN was 1.56 eV for 3 loosely measured activation energies of guests in films of TiN (205% of their size, with all of ours too high). Such measurements disagree widely, and a film may have open gaps between its grains."], "members": [{"member": "H as an interstitial", "r²SCAN": 0.84, "PBEsol": 0.83, "RPBE": 0.77}, {"member": "B as an interstitial", "note": "For B as an interstitial, at the boundary: at its highest point in either direction the two sides have sheared by 0.4 Å, which one defect couldn't do to a wide boundary, so that barrier may depend on the cell's width. In RPBE, no value that counts from the lowest state at the boundary is given. Another form or spin state lies over 0.05 eV below r²SCAN's lowest there, in that method.", "r²SCAN": 0.46, "PBEsol": 0.43}, {"member": "C as an interstitial", "r²SCAN": 0.91, "PBEsol": 0.85, "RPBE": 0.81}, {"member": "N as an interstitial", "r²SCAN": 1.07, "PBEsol": 1.04, "RPBE": 0.9}, {"member": "O as an interstitial", "r²SCAN": 0.93, "PBEsol": 0.88, "RPBE": 0.82}, {"member": "F as an interstitial", "note": "For F as an interstitial, at the boundary: its lowest form also has Ni of the clean cell over 0.7 Å from any site, as when the guest pushes an atom aside or takes its place. Its routes don't pass that form, so its barriers assume equilibrium between the forms, and leaving it may take more.", "r²SCAN": 0.6, "PBEsol": 0.59, "RPBE": 0.63}, {"member": "the Al interstitial", "note": "At the boundary its lowest form is Al on Ni and what that has displaced, which in r²SCAN is 0.35 eV under the lowest listed one with no antisite. In the perfect crystal its lowest form is Al on Ni and what that has displaced, which in r²SCAN is 0.22 eV under the lowest listed one with no antisite. For the Al interstitial, at the boundary: its lowest form has an atom on another element's site, and might come apart.", "r²SCAN": 1.48, "PBEsol": 1.42, "RPBE": 1.29}, {"member": "the Ni interstitial", "r²SCAN": 1.99, "PBEsol": 1.94, "RPBE": 1.75}], "agreement": {"margin": 0.05, "all methods": {"on_each_member's_sign": {"agree": 8, "disagree": 0}, "on_each_pair's_order": {"agree": 25, "disagree": 0, "too_close_to_tell": 3}}, "PBEsol against r²SCAN": {"on_each_member's_sign": {"agree": 8, "disagree": 0}, "on_each_pair's_order": {"agree": 25, "disagree": 0, "too_close_to_tell": 3}, "mean_difference": -0.0375, "mean_absolute_difference_as_percent_of_the_mean_size": 3.6, "mean_absolute_difference_in_changes_between_members_as_percent_of_their_mean_size": 4.3}, "RPBE against r²SCAN": {"on_each_member's_sign": {"agree": 7, "disagree": 0}, "on_each_pair's_order": {"agree": 18, "disagree": 0, "too_close_to_tell": 3}, "mean_difference": -0.121, "mean_absolute_difference_as_percent_of_the_mean_size": 11.6, "mean_absolute_difference_in_changes_between_members_as_percent_of_their_mean_size": 20.0}}}, {"quantity": "segregation energy of the lowest state, in eV (negative where it's bound)", "methods_and_checks": ["r²SCAN forms and saddles in the DFT code, from a learned potential's search, with the other methods as single points on those structures, scaled to their own lattices. They're at 0 K, with one defect in a small periodic cell. Each migration barrier counts from the lowest state in its own cell, so a boundary that binds the mover can have a higher one than the crystal and still carry more. A migration barrier leaves out the cost of forming the defect. Antisites weren't sought beside a guest, while one of the host's own defects stands for any small group that was found with that atom less or more. Too few measurements could be compared to pass or fail our migration barriers in conducting compounds. The mean error of r²SCAN was 1.56 eV for 3 loosely measured activation energies of guests in films of TiN (205% of their size, with all of ours too high). Such measurements disagree widely, and a film may have open gaps between its grains."], "members": [{"member": "H as an interstitial", "r²SCAN": -0.66, "PBEsol": -0.61, "RPBE": -0.6}, {"member": "B as an interstitial", "note": "For B as an interstitial, at the boundary: at its highest point in either direction the two sides have sheared by 0.4 Å, which one defect couldn't do to a wide boundary, so that barrier may depend on the cell's width. In RPBE, no value that counts from the lowest state at the boundary is given. Another form or spin state lies over 0.05 eV below r²SCAN's lowest there, in that method.", "r²SCAN": -1.49, "PBEsol": -1.42}, {"member": "C as an interstitial", "r²SCAN": -1.32, "PBEsol": -1.21, "RPBE": -1.14}, {"member": "N as an interstitial", "r²SCAN": -1.22, "PBEsol": -1.15, "RPBE": -1.08}, {"member": "O as an interstitial", "r²SCAN": -1.41, "PBEsol": -1.32, "RPBE": -1.2}, {"member": "F as an interstitial", "note": "For F as an interstitial, at the boundary: its lowest form also has Ni of the clean cell over 0.7 Å from any site, as when the guest pushes an atom aside or takes its place. Its routes don't pass that form, so its barriers assume equilibrium between the forms, and leaving it may take more.", "r²SCAN": -1.61, "PBEsol": -1.5, "RPBE": -1.5}, {"member": "the Al interstitial", "note": "At the boundary its lowest form is Al on Ni and what that has displaced, which in r²SCAN is 0.35 eV under the lowest listed one with no antisite. In the perfect crystal its lowest form is Al on Ni and what that has displaced, which in r²SCAN is 0.22 eV under the lowest listed one with no antisite. For the Al interstitial, at the boundary: its lowest form has an atom on another element's site, and might come apart. For the Al interstitial, in the perfect crystal: its lowest form has an atom on another element's site, and might come apart.", "r²SCAN": -4.22, "PBEsol": -4.08, "RPBE": -3.82}, {"member": "the Ni interstitial", "r²SCAN": -3.67, "PBEsol": -3.53, "RPBE": -3.3}], "agreement": {"margin": 0.05, "all methods": {"on_each_member's_sign": {"agree": 8, "disagree": 0}, "on_each_pair's_order": {"agree": 28, "disagree": 0}}, "PBEsol against r²SCAN": {"on_each_member's_sign": {"agree": 8, "disagree": 0}, "on_each_pair's_order": {"agree": 28, "disagree": 0}, "mean_difference": 0.0975, "mean_absolute_difference_as_percent_of_the_mean_size": 5.0, "mean_absolute_difference_in_changes_between_members_as_percent_of_their_mean_size": 2.9}, "RPBE against r²SCAN": {"on_each_member's_sign": {"agree": 7, "disagree": 0}, "on_each_pair's_order": {"agree": 21, "disagree": 0}, "mean_difference": 0.21, "mean_absolute_difference_as_percent_of_the_mean_size": 10.4, "mean_absolute_difference_in_changes_between_members_as_percent_of_their_mean_size": 10.1}}}, {"quantity": "migration barrier in the easiest direction less the perfect crystal's, in eV", "methods_and_checks": ["r²SCAN forms and saddles in the DFT code, from a learned potential's search, with the other methods as single points on those structures, scaled to their own lattices. They're at 0 K, with one defect in a small periodic cell. Each migration barrier counts from the lowest state in its own cell, so a boundary that binds the mover can have a higher one than the crystal and still carry more. A migration barrier leaves out the cost of forming the defect. Antisites weren't sought beside a guest, while one of the host's own defects stands for any small group that was found with that atom less or more. Too few measurements could be compared to pass or fail our migration barriers in conducting compounds. The mean error of r²SCAN was 1.56 eV for 3 loosely measured activation energies of guests in films of TiN (205% of their size, with all of ours too high). Such measurements disagree widely, and a film may have open gaps between its grains."], "members": [{"member": "H as an interstitial", "r²SCAN": 0.29, "PBEsol": 0.27, "RPBE": 0.27}, {"member": "B as an interstitial", "note": "For B as an interstitial, at the boundary: at its highest point in either direction the two sides have sheared by 0.4 Å, which one defect couldn't do to a wide boundary, so that barrier may depend on the cell's width. In RPBE, no value that counts from the lowest state at the boundary is given. Another form or spin state lies over 0.05 eV below r²SCAN's lowest there, in that method.", "r²SCAN": 0.21, "PBEsol": 0.28}, {"member": "C as an interstitial", "r²SCAN": 0.48, "PBEsol": 0.43, "RPBE": 0.41}, {"member": "N as an interstitial", "r²SCAN": 0.53, "PBEsol": 0.53, "RPBE": 0.5}, {"member": "O as an interstitial", "r²SCAN": 0.87, "PBEsol": 0.73, "RPBE": 0.73}, {"member": "F as an interstitial", "note": "For F as an interstitial, at the boundary: its lowest form also has Ni of the clean cell over 0.7 Å from any site, as when the guest pushes an atom aside or takes its place. Its routes don't pass that form, so its barriers assume equilibrium between the forms, and leaving it may take more.", "r²SCAN": 0.26, "PBEsol": 0.35, "RPBE": 0.32}, {"member": "the Al interstitial", "note": "At the boundary its lowest form is Al on Ni and what that has displaced, which in r²SCAN is 0.35 eV under the lowest listed one with no antisite. In the perfect crystal its lowest form is Al on Ni and what that has displaced, which in r²SCAN is 0.22 eV under the lowest listed one with no antisite. For the Al interstitial, at the boundary: its lowest form has an atom on another element's site, and might come apart. For the Al interstitial, in the perfect crystal: its lowest form has an atom on another element's site, and might come apart.", "r²SCAN": 1.11, "PBEsol": 1.09, "RPBE": 1.0}, {"member": "the Ni interstitial", "r²SCAN": 1.77, "PBEsol": 1.74, "RPBE": 1.57}], "agreement": {"margin": 0.05, "all methods": {"on_each_member's_sign": {"agree": 8, "disagree": 0}, "on_each_pair's_order": {"agree": 24, "disagree": 0, "too_close_to_tell": 4}}, "PBEsol against r²SCAN": {"on_each_member's_sign": {"agree": 8, "disagree": 0}, "on_each_pair's_order": {"agree": 24, "disagree": 0, "too_close_to_tell": 4}, "mean_difference": -0.0125, "mean_absolute_difference_as_percent_of_the_mean_size": 7.6, "mean_absolute_difference_in_changes_between_members_as_percent_of_their_mean_size": 13.6}, "RPBE against r²SCAN": {"on_each_member's_sign": {"agree": 7, "disagree": 0}, "on_each_pair's_order": {"agree": 19, "disagree": 0, "too_close_to_tell": 2}, "mean_difference": -0.0729, "mean_absolute_difference_as_percent_of_the_mean_size": 11.9, "mean_absolute_difference_in_changes_between_members_as_percent_of_their_mean_size": 16.8}}}, {"quantity": "activation energy of that mover's dilute flux in the easiest direction less the perfect crystal's, in eV (with the segregation energy counted)", "methods_and_checks": ["r²SCAN forms and saddles in the DFT code, from a learned potential's search, with the other methods as single points on those structures, scaled to their own lattices. They're at 0 K, with one defect in a small periodic cell. Each migration barrier counts from the lowest state in its own cell, so a boundary that binds the mover can have a higher one than the crystal and still carry more. A migration barrier leaves out the cost of forming the defect. Antisites weren't sought beside a guest, while one of the host's own defects stands for any small group that was found with that atom less or more. Too few measurements could be compared to pass or fail our migration barriers in conducting compounds. The mean error of r²SCAN was 1.56 eV for 3 loosely measured activation energies of guests in films of TiN (205% of their size, with all of ours too high). Such measurements disagree widely, and a film may have open gaps between its grains."], "members": [{"member": "H as an interstitial", "r²SCAN": -0.38, "PBEsol": -0.35, "RPBE": -0.33}, {"member": "B as an interstitial", "note": "For B as an interstitial, at the boundary: at its highest point in either direction the two sides have sheared by 0.4 Å, which one defect couldn't do to a wide boundary, so that barrier may depend on the cell's width. In RPBE, no value that counts from the lowest state at the boundary is given. Another form or spin state lies over 0.05 eV below r²SCAN's lowest there, in that method.", "r²SCAN": -1.28, "PBEsol": -1.15}, {"member": "C as an interstitial", "r²SCAN": -0.84, "PBEsol": -0.78, "RPBE": -0.73}, {"member": "N as an interstitial", "r²SCAN": -0.69, "PBEsol": -0.63, "RPBE": -0.58}, {"member": "O as an interstitial", "r²SCAN": -0.54, "PBEsol": -0.59, "RPBE": -0.47}, {"member": "F as an interstitial", "note": "For F as an interstitial, at the boundary: its lowest form also has Ni of the clean cell over 0.7 Å from any site, as when the guest pushes an atom aside or takes its place. Its routes don't pass that form, so its barriers assume equilibrium between the forms, and leaving it may take more.", "r²SCAN": -1.35, "PBEsol": -1.15, "RPBE": -1.17}, {"member": "the Al interstitial", "note": "At the boundary its lowest form is Al on Ni and what that has displaced, which in r²SCAN is 0.35 eV under the lowest listed one with no antisite. In the perfect crystal its lowest form is Al on Ni and what that has displaced, which in r²SCAN is 0.22 eV under the lowest listed one with no antisite. For the Al interstitial, at the boundary: its lowest form has an atom on another element's site, and might come apart. For the Al interstitial, in the perfect crystal: its lowest form has an atom on another element's site, and might come apart.", "r²SCAN": -3.11, "PBEsol": -2.99, "RPBE": -2.82}, {"member": "the Ni interstitial", "r²SCAN": -1.9, "PBEsol": -1.79, "RPBE": -1.73}], "agreement": {"margin": 0.05, "all methods": {"on_each_member's_sign": {"agree": 8, "disagree": 0}, "on_each_pair's_order": {"agree": 26, "disagree": 0, "too_close_to_tell": 2}}, "PBEsol against r²SCAN": {"on_each_member's_sign": {"agree": 8, "disagree": 0}, "on_each_pair's_order": {"agree": 26, "disagree": 0, "too_close_to_tell": 2}, "mean_difference": 0.0825, "mean_absolute_difference_as_percent_of_the_mean_size": 7.5, "mean_absolute_difference_in_changes_between_members_as_percent_of_their_mean_size": 8.8}, "RPBE against r²SCAN": {"on_each_member's_sign": {"agree": 7, "disagree": 0}, "on_each_pair's_order": {"agree": 21, "disagree": 0}, "mean_difference": 0.14, "mean_absolute_difference_as_percent_of_the_mean_size": 11.1, "mean_absolute_difference_in_changes_between_members_as_percent_of_their_mean_size": 8.6}}}]}